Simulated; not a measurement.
{"film": "amorphous In–Sn oxide (In:Sn = 1:1)", "defect": "an oxygen vacancy", "series": "Oxygen vacancies in amorphous In–Sn oxide (In:Sn = 1:1), from site to site", "method": "Plane-wave PAW DFT in our DFT code, at the one k-point (¼, ¼, ¼) and at the film's own fixed lattice. r²SCAN found the structures, with the middle of a smooth cutoff at 330 eV in the searches and then at 540 eV. HSE06, DD-PBE0 and HISS are single points at those structures, at 510 eV. DD-PBE0 has 1/ε∞ = 0.252 of exact exchange, by the film's calculated ε∞, and HISS is a double range-separated hybrid. An even number of electrons was relaxed without spin, and then tested for a lower magnetic state in r²SCAN, but in the hybrids only at saddles with a narrow gap. \"HSE06, relaxed\" is no single point, but has each structure converged again in HSE06. At each charge DFT relaxed starting structures about the site, and for a full shell that stayed there a learned potential proposed more. The lowest form at the site was taken, which needn't be the lowest in the cell. Where hops were searched, it then settled, step by step, into any lower minimum that it reaches with its electrons kept, either over less than 0.2 eV or, if that minimum is no hop away, by a way no higher than its lowest hop. Values are for the settled form unless they say otherwise. A vacancy lies at that O site of the perfect film which is left over when all O are matched to those by the least movement, so it can move while trapped electrons stay on some of the same metals. An ionised one often settles at another site, and its main level then includes that move. Annealing, which wasn't done, would let an ionised one find lower sites and the glass close up further about it, and so raise its levels. Where no other start held two electrons, some moved metals or an O by 1 to 3 Å to make room for them, and how fast such a form arises is unknown. A hop moves an O or H by over 1.5 Å to another site, or changes what an H is bonded to. It keeps any trapped electrons at every minimum and saddle on its way, and in r²SCAN has a barrier back of at least 0.15 eV. Its barrier is r²SCAN's highest saddle over the start, with no zero-point energy or correction for images. Where it has several, those within 0.1 eV of that one were tested too, and some lower ones, as where its prefactor is large. Its rate adds the waiting time over any of them that lengthens the wait by a quarter or more in some method. An untested one may still be the slowest. A rate is along that one way, and counts no time in any minimum but the start. A hop's end may fall further. A single hop may be undone, so these aren't the activation energies of diffusion. Climbing-image nudged elastic bands (NEBs) ran towards the likeliest neighbouring minima. A saddle was sought at each hump, and any that converged was relaxed down both sides, until saddles, or NEBs with no hump, joined the two ends, or a few rounds had run. The lowest hops found are given, with each sort of end in turn. Rates are from harmonic transition-state theory with quantum modes and no thermal expansion, times Skodje and Truhlar's tunnelling factor for a parabolic barrier. A prefactor is one saddle's rate divided by exp(−barrier/kT), so it includes the zero-point energy, which the barrier leaves out. Every method's rate has r²SCAN's prefactor, in which any other mode within 15 cm⁻¹ of zero counts as 15. The modes are the whole cell's, at the lower cutoff. Structures and charges are r²SCAN's. A metal counts as bonded to O and to H within 2.65 and 2.45 Å for In and 2.6 and 2.35 Å for Sn. A bond to O is broken or made if it passes that by 0.15 Å on both sides. Coordinates are in Å from the O, the vacant site, the H or the middle of two H.", "film's_making": "The film is modelled by 6 cubic and periodic cells of 154 atoms, with no surface and no hydrogen of their own. They're fully oxidised (In at +3, Sn at +4), so no cation dopes them, and they have no carriers. A learned potential cooled each from a melt, at 30 K/ps from 1,900 to 700 K, at no pressure. Its cations began mixed at random, and cells so small can't show whether they would separate. 1 more of this film's cells was dropped for beginning to crystallise. r²SCAN relaxed the cells to zero pressure, though a cube keeps a shear stress, mostly of 1 to 2 GPa, and aged them: it put a vacancy (neutral, and +2) or a proton at each O, or a hydride beside each metal atom, relaxed, undid that and relaxed again, and kept forms that were over 0.04 eV lower with no O–O or metal–metal bond. A wider search can still find lower ones. A sputtered or ALD film isn't made so, and its structure may differ.", "known_errors": "A random sample of defects was repeated, across some tens of amorphous oxides of In or Sn with various other cations. At the same structures, 55 r²SCAN barriers differed in VASP by 0.04 eV (root mean square; 5% of their mean). Against the RPA at the same structures, 227 barriers differed by 14% of their mean in r²SCAN, 8% in HSE06, 7% in DD-PBE0 and 18% in HISS (root mean squares). On average r²SCAN's were 7% lower, and HISS's 7% higher. The following tests are of the same methods in amorphous In–Ga–Zn oxides, and not in this film. At 34 sites r²SCAN's search was repeated with twice the effort and another seed. Of their 50 lowest barriers, 37 stayed within 0.05 eV. The rest moved by a median of 24%, and three several-fold, mostly as the defect began in another form. At the full cutoff and with opposite finite differences, 12 hops' r²SCAN prefactors moved by 0.08 of a decade (root mean square; 20%), but the harmonic approximation itself wasn't tested. Converged again in cells eight times as large, in r²SCAN at the lower cutoff, 61 barriers moved by 0.10 eV (root mean square; 12% of their mean), and most where the defect rearranges the film widely. Nine more had saddles whose filled level lay over r²SCAN's conduction edge or within 0.3 eV of it, and at least four of those ionised. Even with their electrons kept at the defect, the nine fell by 25% on average (17% in HSE06 at those structures), and two by over 75%. ", "lab_check": "Nothing that this method gives for defects in this film has been checked against measurements. Against six measured amorphous oxides with Sn or Mg, HSE06's gaps were on average 31% too narrow, and HISS's and DD-PBE0's 12 and 15% off (root mean squares). What follows is of the same method in oxides of In, Ga and Zn alone. We found no measured barrier or rate that is known to be this defect's, so these values are unchecked. Models of films' anneals and transistors' drift that were built on like calculations have missed their tests against measurements.", "cell": {"atoms": "In28 Sn28 O98", "side_Å": 12.59, "film's_density_g/cm³": 6.7}, "site": "cell 5, site 134 (InSn3), an O that was chosen at random, apart from its cell's others", "charges": [{"charge": "+2", "start": {"vacant_O_site_in_the_perfect_film": {"its_metals_(and_how_many_O_each_has)": "Sn at 1.99 Å (6 O), Sn at 2.08 Å (6 O), In at 2.20 Å (6 O), Sn at 2.58 Å (7 O)", "Bader_charge_e": -1.31, "electron's_potential_energy_over_the_mean_at_O_eV": -0.22}}, "search": "21 relaxations at neighbouring places, 60 NEBs and 55 saddles", "hops": [{"hop": "the vacancy moves", "saddles_on_the_way": 2, "at_the_highest": "a rearrangement on the way", "film's_change": {"furthest_move": "O by 2.62 Å", "move_over_0.5_Å": "21 O, 2 In and 6 Sn", "bonds_broken": "5 In–O and 8 Sn–O", "bonds_made": "9 In–O and 7 Sn–O"}, "saddle": {"its_unstable_mode_moves_most": "O", "moving_O's_metals": "Sn at 1.98 Å (4 O), Sn at 2.05 Å (6 O)", "atoms_within_3.5_Å_of_the_moving_O_xyz": "O 0.00 0.00 0.00; Sn -1.14 -0.51 -1.54; Sn 0.69 -1.47 1.24; O -1.31 -1.84 1.32; O 1.53 0.49 -2.14; In 2.00 1.75 -0.50; O 0.16 2.78 -0.75; O -1.28 1.75 1.93; O 1.91 -2.19 -0.41; O 0.76 -0.18 2.86; In -2.49 -0.03 1.74; O -0.28 -2.07 -2.32; O -2.89 -1.09 -0.84; O 2.19 1.93 1.54; O -1.17 0.57 -3.17", "imaginary_wavenumber_cm⁻¹": 30}, "end": {"metals_about_the_emptied_site": "In2Sn"}, "end_over_the_start_eV": {"r²SCAN": -1.24, "HSE06": -1.21, "DD-PBE0": -1.22, "HISS": -1.17, "HSE06, relaxed": -1.14}, "barrier_eV": {"r²SCAN": 0.75, "HSE06": 0.8, "DD-PBE0": 0.8, "HISS": 0.91, "HSE06, relaxed": 0.82}, "barrier's_range_across_methods": {"eV": 0.16, "percent_of_their_mean": 19}, "zero-point_change_eV": -0.04, "other_saddles_that_slow_it": [{"over_r²SCAN's_highest_eV": {"r²SCAN": 0.0, "HSE06": -0.05, "DD-PBE0": -0.05, "HISS": -0.09}, "imaginary_wavenumber_cm⁻¹": 44, "zero-point_change_eV": -0.01, "prefactor_THz": {"100 °C": 1.1, "250 °C": 1.1, "400 °C": 1.0}}], "rates": {"100 °C": {"prefactor_THz": 13.0, "log10_of_the_rate_per_second": {"r²SCAN": 1.9, "HSE06": 1.8, "DD-PBE0": 1.8, "HISS": 0.5, "HSE06, relaxed": 1.5}, "range_in_decades": 1.3}, "250 °C": {"prefactor_THz": 12.0, "log10_of_the_rate_per_second": {"r²SCAN": 4.8, "HSE06": 4.7, "DD-PBE0": 4.7, "HISS": 3.9, "HSE06, relaxed": 4.5}, "range_in_decades": 0.9}, "400 °C": {"prefactor_THz": 11.0, "log10_of_the_rate_per_second": {"r²SCAN": 6.4, "HSE06": 6.3, "DD-PBE0": 6.3, "HISS": 5.7, "HSE06, relaxed": 6.2}, "range_in_decades": 0.7}}, "notes": ["Its rates count the other saddle given too, while the barrier and the prefactor beside them are those of r²SCAN's highest alone. A height over it is from single points at both saddles, as the search left them, with spin tested only at a narrow gap. Relaxed HSE06 takes HSE06's."]}, {"hop": "the vacancy moves", "saddles_on_the_way": 3, "at_the_highest": "a rearrangement on the way", "film's_change": {"furthest_move": "O by 2.03 Å", "move_over_0.5_Å": "11 O, 1 Sn and 1 In", "bonds_broken": "4 In–O and 6 Sn–O", "bonds_made": "4 In–O and 4 Sn–O"}, "saddle": {"its_unstable_mode_moves_most": "O", "moving_O's_metals": "Sn at 2.00 Å (5 O), In at 2.25 Å (6 O), In at 2.25 Å (6 O)", "atoms_within_3.5_Å_of_the_moving_O_xyz": "O 0.00 0.00 0.00; Sn -0.89 0.93 1.53; In 2.14 -0.64 0.21; In 0.33 -0.12 -2.22; O 0.87 -2.37 0.63; Sn -0.82 -2.61 -0.50; O -1.03 1.57 -2.10; O -0.77 2.68 0.38; O -0.86 -0.75 2.65; O 1.78 -1.61 -1.64; O -1.02 -1.71 -2.27; Sn 0.44 2.73 -1.27; O 1.73 1.45 -2.05; O 2.45 -0.36 2.29; O 0.47 2.01 2.71", "imaginary_wavenumber_cm⁻¹": 78}, "end": {"metals_about_the_emptied_site": "In2Sn"}, "end_over_the_start_eV": {"r²SCAN": -0.03, "HSE06": -0.04, "DD-PBE0": -0.04, "HISS": -0.05, "HSE06, relaxed": -0.03}, "barrier_eV": {"r²SCAN": 0.82, "HSE06": 0.74, "DD-PBE0": 0.74, "HISS": 0.71, "HSE06, relaxed": 0.79}, "barrier's_range_across_methods": {"eV": 0.11, "percent_of_their_mean": 14}, "zero-point_change_eV": 0.01, "other_saddles_that_slow_it": [{"over_r²SCAN's_highest_eV": {"r²SCAN": -0.07, "HSE06": 0.06, "DD-PBE0": 0.07, "HISS": 0.2}, "imaginary_wavenumber_cm⁻¹": 30, "zero-point_change_eV": -0.04, "prefactor_THz": {"100 °C": 13.0, "250 °C": 12.0, "400 °C": 11.0}}], "rates": {"100 °C": {"prefactor_THz": 0.73, "log10_of_the_rate_per_second": {"r²SCAN": 0.8, "HSE06": 1.7, "DD-PBE0": 1.8, "HISS": 0.8, "HSE06, relaxed": 1.1}, "range_in_decades": 1.0}, "250 °C": {"prefactor_THz": 0.79, "log10_of_the_rate_per_second": {"r²SCAN": 4.0, "HSE06": 4.7, "DD-PBE0": 4.7, "HISS": 4.2, "HSE06, relaxed": 4.2}, "range_in_decades": 0.7}, "400 °C": {"prefactor_THz": 0.81, "log10_of_the_rate_per_second": {"r²SCAN": 5.8, "HSE06": 6.3, "DD-PBE0": 6.3, "HISS": 6.1, "HSE06, relaxed": 5.9}, "range_in_decades": 0.6}}, "notes": ["Its rates count the other saddle given too, while the barrier and the prefactor beside them are those of r²SCAN's highest alone. A height over it is from single points at both saddles, as the search left them, with spin tested only at a narrow gap. Relaxed HSE06 takes HSE06's."]}, {"hop": "the vacancy moves", "saddles_on_the_way": 3, "film's_change": {"furthest_move": "O by 2.80 Å", "move_over_0.5_Å": "23 O, 5 Sn and 3 In", "bonds_broken": "7 In–O and 7 Sn–O", "bonds_made": "9 In–O and 7 Sn–O"}, "saddle": {"its_unstable_mode_moves_most": "O", "moving_O's_metals": "Sn at 1.92 Å (5 O), In at 2.34 Å (6 O), Sn at 2.46 Å (6 O)", "atoms_within_3.5_Å_of_the_moving_O_xyz": "O 0.00 0.00 0.00; Sn 0.76 -1.69 0.51; In 1.65 0.87 -1.42; Sn -2.33 0.45 0.61; O -2.09 0.89 -1.33; O -1.34 2.25 0.87; O 2.04 1.72 0.70; O -1.11 -2.58 0.50; Sn 0.51 2.11 2.01; O 0.53 2.64 -1.43; O 2.51 -1.17 1.44; O 3.01 -0.65 -0.98; O 0.70 0.39 3.13; O -2.15 0.29 2.59; Sn -1.43 2.86 -1.16; O 1.43 -3.11 -0.70", "imaginary_wavenumber_cm⁻¹": 71}, "end": {"metals_about_the_emptied_site": "In2Sn"}, "end_over_the_start_eV": {"r²SCAN": -0.88, "HSE06": -0.83, "DD-PBE0": -0.84, "HISS": -0.82, "HSE06, relaxed": -0.81}, "barrier_eV": {"r²SCAN": 1.08, "HSE06": 1.28, "DD-PBE0": 1.27, "HISS": 1.58, "HSE06, relaxed": 1.33}, "barrier's_range_across_methods": {"eV": 0.5, "percent_of_their_mean": 38}, "zero-point_change_eV": -0.08, "rates": {"100 °C": {"prefactor_THz": 35.0, "log10_of_the_rate_per_second": {"r²SCAN": -1.0, "HSE06": -3.7, "DD-PBE0": -3.7, "HISS": -7.8, "HSE06, relaxed": -4.4}, "range_in_decades": 6.8}, "250 °C": {"prefactor_THz": 26.0, "log10_of_the_rate_per_second": {"r²SCAN": 3.0, "HSE06": 1.1, "DD-PBE0": 1.1, "HISS": -1.8, "HSE06, relaxed": 0.6}, "range_in_decades": 4.8}, "400 °C": {"prefactor_THz": 23.0, "log10_of_the_rate_per_second": {"r²SCAN": 5.3, "HSE06": 3.8, "DD-PBE0": 3.8, "HISS": 1.5, "HSE06, relaxed": 3.4}, "range_in_decades": 3.7}}}]}, {"charge": "0", "start": {"vacant_O_site_in_the_perfect_film": {"its_metals_(and_how_many_O_each_has)": "Sn at 1.99 Å (6 O), Sn at 2.08 Å (6 O), In at 2.20 Å (6 O), Sn at 2.58 Å (7 O)", "Bader_charge_e": -1.31, "electron's_potential_energy_over_the_mean_at_O_eV": -0.22}, "trapped_electrons": {"of_the_highest_filled_level": "Sn with 5 O has 25% (and gains 0.88 e), Sn with 5 O has 5% (and gains 0.20 e)", "closest_of_those_metals": "Sn–Sn at 3.46 Å, against 3.70 in the perfect film"}}, "search": "15 relaxations at neighbouring places, 9 NEBs and 10 saddles", "ionising": "It can give electrons to the conduction band. In r²SCAN the lowest such way found has its top 0.34 eV over the start. That is only an upper bound, and has no rate, since the band lies well over its true edge at this k-point.", "hops": "None with a converged saddle and its electrons trapped all the way was found within about 3.5 eV, which doesn't show that there is none.", "notes": ["The search went on past any minimum in which its electrons stayed on the same two metals, or in the same lone pair of a Sn, Sb or Ge, and counted that as its own site."]}], "note_on_the_runs": "A run of rough relaxations has up to four, with the time of all and the steps of the longest.", "run_times": ["rough r²SCAN relaxations of a search, in our DFT code, 11 runs (153 atoms): 234 to 1,707 s each on 4 vCPUs (AMD EPYC, Intel Xeon).", "rough r²SCAN bands, with their saddles and descents, in our DFT code, 69 runs (153 atoms): 129 to 3,893 s each on 4 vCPUs (AMD EPYC, Intel Xeon).", "r²SCAN saddle search and single point, in our DFT code, 4 runs (153 atoms): 217 to 612 s each on 8 vCPUs (AMD EPYC, Intel Xeon).", "single points in HSE06, DD-PBE0, HISS, with the search for lower states, in our DFT code, 6 runs (153 atoms): 574 to 1,279 s each on 16 vCPUs (AMD EPYC, Intel Xeon).", "HSE06 saddle search and single point, in our DFT code, 3 runs (153 atoms): 662 to 1,238 s each on 16 vCPUs (AMD EPYC, Intel Xeon).", "r²SCAN relaxation and single point, in our DFT code, 3 runs (153 atoms): 222 to 398 s each on 8 vCPUs (Intel Xeon).", "HSE06 relaxation and single point, in our DFT code, 3 runs (153 atoms): 365 to 1,089 s each on 16 vCPUs (AMD EPYC, Intel Xeon).", "the whole cell's rough r²SCAN force constants, by finite differences, in our DFT code, 5 runs (153 atoms): 142 to 187 s each on one H100.", "single points in r²SCAN, HSE06, DD-PBE0, HISS, with the search for lower states, in our DFT code, 3 runs (153 atoms): 39 to 50 s each on one H100."]}